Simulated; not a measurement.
{"formula": "Ba10LaBi9O30", "space_group": "P-1", "property": "Bader charges", "method": {"name": "r²SCAN, with Bader's analysis of the density", "program": "our DFT code", "known_error": "In our tests on over 100 crystals, our DFT code's and VASP's mean charges of an element differed by 0.01 e in the median, and by about 0.3 e at most, in perchlorates, where our DFT code's match a calculation with all the electrons."}, "notes": ["Sites are numbered by element in the order of the structure's list, and are given only where an element's atoms differ by 0.05 e or more.", "A Bader charge is not an oxidation state: in a salt it's usually smaller, and in an alloy it also counts how the atoms share the space.", "Our own script averages the atoms' charges, and gives any maximum of the density on a bond between two like atoms of a non-metal or metalloid to those atoms.", "The values leave out spin–orbit coupling."], "structure": {"cell": {"a": 8.755, "b": 10.663, "c": 10.668, "alpha": 80.21, "beta": 66.13, "gamma": 66.23}, "sites": [["Ba", "2i", 0.0452, 0.3053, 0.1045], ["Ba", "2i", 0.1567, 0.8961, 0.301], ["Ba", "2i", 0.2454, 0.502, 0.5013], ["Ba", "2i", 0.3598, 0.0977, 0.6957], ["Ba", "2i", 0.448, 0.6982, 0.9012], ["La", "1a", 0, 0, 0], ["Bi", "1d", 0.5, 0, 0], ["Bi", "2i", 0.0981, 0.5999, 0.2015], ["Bi", "2i", 0.1992, 0.2003, 0.4003], ["Bi", "2i", 0.3009, 0.7984, 0.5998], ["Bi", "2i", 0.3987, 0.3995, 0.8001], ["O", "2i", 0.008, 0.1971, 0.8624], ["O", "2i", 0.0335, 0.3379, 0.5905], ["O", "2i", 0.0707, 0.7675, 0.6099], ["O", "2i", 0.1329, 0.4343, 0.7825], ["O", "2i", 0.168, 0.8598, 0.8053], ["O", "2i", 0.1973, 0.004, 0.5321], ["O", "2i", 0.2041, 0.3925, 0.2661], ["O", "2i", 0.2306, 0.534, 0.994], ["O", "2i", 0.2767, 0.9617, 0.013], ["O", "2i", 0.3316, 0.6295, 0.1859], ["O", "2i", 0.3607, 0.0669, 0.2075], ["O", "2i", 0.3913, 0.2041, 0.9295], ["O", "2i", 0.405, 0.5924, 0.6653], ["O", "2i", 0.4358, 0.7357, 0.3906], ["O", "2i", 0.4675, 0.1703, 0.4143]], "relaxed_in": "r²SCAN", "starting_structure": "a guess, made by putting other elements into another crystal's structure, and relaxing or resizing it with learned potentials"}, "values": {"mean_charges_e": {"Ba": 1.6, "La": 2.11, "Bi": 2.29, "O": -1.29}, "charges_of_unlike_sites_e": {"Bi1": 2.51, "Bi2": 2.5, "Bi3": 2.01, "Bi4": 2.5, "Bi5": 2.01}, "mean_basin_volumes_Å3": {"Ba": 24.0, "La": 17.6, "Bi": 14.3, "O": 14.9}}, "ground_state": {"method": "r²SCAN", "program": "our DFT code", "energy_above_hull_meV_per_atom": 0, "magnetic_order": "none"}, "notes_on_the_results": {"notes": ["The remaining notes are on the crystal's structure and ground state.", "At its size, the gap in r²SCAN is typically 20 to 40% too narrow, by our tests, and can be under half the real one."]}, "run_times": {"this_property": ["Our DFT code, r²SCAN single point with Bader charges (50 atoms, 72 k-points): 76 s on 16 vCPUs (AMD EPYC)."]}}